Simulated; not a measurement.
{"material": "Fm-3m SrF₂(111) on Fddd RuGa₂(001)", "family": "junctions of semiconductors and insulators", "design": {"substrate": "RuGa2", "film": "SrF2", "fit": 1}, "method": "One abrupt interface between two stoichiometric slabs in vacuum, at 0 K, with the film strained to the substrate. Indices are on the axes of each space group's standard setting. Each crystal was relaxed beforehand in r²SCAN+rVV10 in VASP. The learned potential PET-MAD ranked its faces and endings, and with D3 chose the arrangement, and but for magnetic metals and some other magnets set the film's thinning and inner displacements and each slab's far face, which DFT holds as they are. r²SCAN+rVV10 in our DFT code (PAW, 480 eV, dipole correction) relaxed up to 6 Å on each side of the interface, and the same atoms of each slab alone, for up to three pairs of endings. The values are those of the pair with the highest work of separation less the cost of its two cuts, which is the potential's less what the bare slabs gain in DFT. Band edges are those of the unstrained bulk crystals in HSE06, plus any spin–orbit shift from r²SCAN in VASP, lined up by the atoms' potentials in each slab's middle, and followed to the interface along any field there.", "check_against_measurements": {"summary": "The valence offsets were compared with published measurements on 103 pairs, whatever face was measured, and the conduction offsets on 40, many of them derived from measured gaps. They were 0.91 and 0.93 eV off (root mean square). Half of the valence offsets were within 0.38 eV, but 19 missed by over 1 eV, and the worst by 3.9 eV. Sorted afterwards, those with a face that is said to be made neutral by a partly filled plane, or with a warning of a field, did no better than predicting no change, and those with a gap of over 6 eV were about 1.2 eV off. The work and the dipole are unchecked. About a fifth of the library was added after this comparison: most of its magnets, ordered alloys and semimetals, every crystal of over 24 atoms, and those with Pr, Nd or a noble gas.", "properties": {"valence offset": {"bar": "missed, with a mean error in a change of 0.92 eV, against a bar of 0.35 and 1.76 for predicting no change", "least_change_taken_as_resolved": "0.95 eV"}, "conduction offset": {"bar": "missed, with a mean error in a change of 0.70 eV, against a bar of 0.35 and 1.42 for predicting no change", "least_change_taken_as_resolved": "0.95 eV"}}}, "known_limit": "Our DFT code often warns that a k-mesh, which is shifted off Γ, lacks the crystal's symmetry. For 107 bulk crystals with that warning, the HSE06 gaps were within 0.1 eV of VASP's. Its effect on the slabs is untested.", "warnings": ["Nothing tests how far the two crystals would react in time, or whether this interface could be grown. Other faces, endings or oxygen contents can give very different values."], "caution": "Some of these results are doubtful; see the notes after them.", "substrate": {"formula": "RuGa2", "space_group": "Fddd", "lattice_lengths_A": [4.714, 8.158, 8.668], "face": "(001)", "cells_in_the_ending": 1, "outer_planes_before_relaxing": "RuGa₂, RuGa₂ at 2.2 Å", "on_the_relaxed_bare_face": "each element's outermost atom lies at a depth of 0.0 Å for Ga and 0.2 Å for Ru", "hse06_gap_eV": 0.59, "r2scan_rvv10_gap_without_spin_orbit_coupling_eV": 0.28, "spin_orbit_coupling_included": true, "bare_ionisation_energy_eV": 4.25, "bare_electron_affinity_eV": 3.66}, "film": {"formula": "SrF2", "space_group": "Fm-3m", "lattice_lengths_A": [5.774, 5.774, 5.774], "face": "(111)", "cells_in_the_ending": 1, "outer_planes_before_relaxing": "F, Sr at 0.8 Å, F at 1.7 Å", "on_the_relaxed_bare_face": "each element's outermost atom lies at a depth of 0.0 Å for F and 0.8 Å for Sr", "note": "The lattice lengths are the unstrained crystal's, and the bare levels the strained film's.", "hse06_gap_eV": 9.07, "r2scan_rvv10_gap_without_spin_orbit_coupling_eV": 7.5, "spin_orbit_coupling_included": true, "bare_ionisation_energy_eV": 9.48, "bare_electron_affinity_eV": 0.41}, "fit": "4 cells of SrF₂(111) on 3 of RuGa₂(001), with [1-10] along [010], in 57.7 Å² and 171 atoms; the film is strained by +0.0% and −0.1% in the plane and +0.2% along its normal", "values": {"valence_offset_eV": -6.13, "conduction_offset_eV": 2.36, "work_of_separation_J_per_m2": 0.44, "shortest_distance_across_A": 2.54, "interface_dipole_eV": -0.9, "alignment": "straddling (type I), with the lower conduction edge in RuGa₂ and the higher valence edge in RuGa₂"}, "standard_errors": {}, "definitions": {"valence_offset_eV": "The film's valence edge less the substrate's.", "conduction_offset_eV": "The film's conduction edge less the substrate's.", "work_of_separation_J_per_m2": "The energy to part the interface into two relaxed slabs, with the film still strained.", "shortest_distance_across_A": "The shortest distance between an atom of the substrate and one of the film.", "interface_dipole_eV": "How far joining raises the film's levels against the substrate's, from where a common vacuum level puts them."}, "search": ["the learned potential PET-MAD, with D3's dispersion, relaxed 32 placings, and has a work of separation of 0.66 J/m² for this one", "RuGa₂ ends, before relaxing and in one cell of its face, in RuGa₂, RuGa₂ at 2.2 Å", "SrF₂ ends, before relaxing and in one cell of its face, in F, Sr at 0.8 Å, F at 1.7 Å"], "other_endings": [], "bonding": "shortest distance across 2.54 Å (F–Ru, the film's atom first); contacts within 1.17 times their covalent radii and 0.7 Å of both atoms' shortest: Sr–Ga 5.2 per nm² at 3.40–3.69 Å, Sr–Ru 1.7 per nm² at 3.58 Å", "structure": {"cell_A": [[7.063, 4.082, 0.0], [-7.07, 4.082, 0.0], [0.0, 0.0, 56.0]], "symbols": "Ru Ga Ga Ru Ga Ga Ru Ga Ga Ru Ga Ga Ru Ga Ga Ru Ga Ga Ru Ga Ga Ru Ga Ga Ru Ga Ga Ru Ga Ga Ru Ga Ga Ru Ga Ga Ru Ga Ga Ru Ga Ga Ru Ga Ga Ru Ga Ga Ru Ga Ga Ru Ga Ga Ru Ga Ga Ru Ga Ga Ru Ga Ga Ru Ga Ga Ru Ga Ga Ru Ga Ga Ru Ga Ga Ru Ga Ga Ru Ga Ga Ru Ga Ga Ru Ga Ga Ru Ga Ga Ru Ga Ga Ru Ga Ga Ru Ga Ga F Sr F F Sr F F Sr F F Sr F F Sr F F Sr F F Sr F F Sr F F Sr F F Sr F F Sr F F Sr F F Sr F F Sr F F Sr F F Sr F F Sr F F Sr F F Sr F F Sr F F Sr F F Sr F F Sr F F Sr F", "substrate_atoms": 99, "positions_from_the_learned_potential_A": [[-1.19, 6.12, 6.99], [1.21, 4.74, 6.76], [1.13, 7.5, 6.76], [-2.36, 4.08, 9.12], [-0.01, 5.42, 9.03], [-4.72, 2.75, 9.03], [-0.0, 4.08, 11.26], [0.02, 6.8, 11.22], [2.33, 5.44, 11.22], [1.17, 6.12, 13.39], [-3.55, 3.39, 13.39], [-1.16, 4.77, 13.39], [-1.18, 6.12, 15.56], [1.19, 4.77, 15.56], [1.15, 7.47, 15.56], [-2.36, 4.08, 17.73], [-0.02, 5.43, 17.73], [-4.7, 2.73, 17.73], [-0.0, 4.08, 19.89], [0.01, 6.81, 19.89], [2.33, 5.43, 19.89], [1.17, 6.12, 22.06], [-3.55, 3.39, 22.06], [-1.16, 4.77, 22.06], [-1.18, 6.12, 24.19], [1.2, 4.78, 24.23], [1.16, 7.47, 24.23], [-2.35, 4.08, 26.33], [-0.03, 5.42, 26.39], [2.37, 6.78, 26.41], [-0.01, 4.08, 28.53], [0.06, 6.81, 28.56], [2.37, 5.41, 28.77], [1.17, 2.04, 6.99], [-3.5, 4.74, 6.76], [3.49, 3.42, 6.76], [-0.01, 8.16, 9.12], [-4.72, 5.42, 9.03], [4.7, 2.75, 9.03], [-4.72, 4.08, 11.26], [2.38, 2.72, 11.22], [-2.38, 5.44, 11.22], [3.53, 2.04, 13.39], [5.87, 3.39, 13.39], [1.19, 0.69, 13.39], [1.18, 2.04, 15.56], [-3.52, 4.77, 15.56], [3.51, 3.39, 15.56], [0.0, 0.0, 17.73], [2.34, 1.35, 17.73], [4.73, 2.73, 17.73], [-4.71, 4.08, 19.89], [2.37, 2.73, 19.89], [-2.38, 5.43, 19.89], [3.53, 2.04, 22.06], [5.87, 3.39, 22.06], [1.19, 0.69, 22.06], [1.18, 2.05, 24.2], [-3.53, 4.78, 24.23], [3.5, 3.39, 24.23], [-0.0, 0.0, 26.34], [2.33, 1.4, 26.42], [4.75, 2.76, 26.38], [-4.71, 4.08, 28.44], [2.37, 2.77, 28.78], [-2.42, 5.43, 28.51], [3.52, 6.12, 6.99], [5.92, 4.74, 6.76], [-1.22, 3.42, 6.76], [2.35, 4.08, 9.12], [4.7, 5.42, 9.03], [-0.01, 2.75, 9.03], [4.71, 4.08, 11.26], [-2.34, 2.72, 11.22], [-0.02, 1.36, 11.22], [-1.18, 2.04, 13.39], [1.16, 3.39, 13.39], [3.55, 4.77, 13.39], [-3.53, 2.04, 15.56], [-1.16, 0.69, 15.56], [-1.2, 3.39, 15.56], [2.35, 4.08, 17.73], [4.69, 5.43, 17.73], [0.02, 2.73, 17.73], [4.71, 4.08, 19.89], [-2.34, 2.73, 19.89], [-0.02, 1.35, 19.89], [-1.18, 2.04, 22.06], [1.16, 3.39, 22.06], [3.55, 4.77, 22.06], [3.52, 6.12, 24.2], [-1.15, 0.69, 24.21], [-1.2, 3.39, 24.21], [2.35, 4.08, 26.38], [4.69, 5.41, 26.38], [0.01, 2.75, 26.39], [4.71, 4.09, 28.52], [-2.4, 2.74, 28.51], [0.08, 1.36, 28.56], [-2.36, 6.14, 49.24], [-1.19, 4.1, 48.42], [-0.01, 6.15, 47.58], [-1.19, 4.11, 45.94], [-0.01, 6.15, 45.1], [-2.37, 6.15, 44.27], [-0.01, 6.15, 42.6], [-2.37, 6.15, 41.76], [-1.19, 4.11, 40.93], [-2.37, 6.15, 39.26], [-1.19, 4.11, 38.42], [-0.01, 6.15, 37.59], [-1.19, 4.11, 35.92], [-0.02, 6.16, 35.12], [-2.36, 6.14, 34.24], [-0.05, 6.19, 32.57], [-2.37, 6.16, 31.77], [-1.04, 4.11, 30.74], [-5.9, 4.1, 49.24], [2.35, 6.14, 48.42], [-3.54, 4.11, 47.58], [2.34, 6.15, 45.94], [-3.54, 4.11, 45.1], [-5.9, 4.11, 44.27], [-3.54, 4.11, 42.6], [-5.9, 4.11, 41.76], [2.34, 6.15, 40.93], [-5.9, 4.11, 39.26], [2.34, 6.15, 38.42], [-3.54, 4.11, 37.59], [2.34, 6.15, 35.92], [-3.54, 4.11, 35.11], [-5.88, 4.11, 34.21], [-3.5, 4.11, 32.54], [-5.88, 4.1, 31.75], [2.35, 6.08, 31.06], [1.17, 4.1, 49.24], [2.35, 2.06, 48.42], [3.53, 4.11, 47.58], [2.35, 2.06, 45.94], [3.52, 4.11, 45.1], [1.17, 4.11, 44.27], [3.52, 4.11, 42.6], [1.17, 4.11, 41.76], [2.35, 2.07, 40.93], [1.17, 4.11, 39.26], [2.35, 2.07, 38.42], [3.52, 4.11, 37.59], [2.35, 2.07, 35.92], [3.53, 4.11, 35.12], [1.16, 4.11, 34.27], [3.57, 4.1, 32.63], [1.16, 4.11, 31.84], [2.35, 2.13, 31.06], [-2.36, 2.06, 49.24], [5.88, 4.1, 48.42], [-0.01, 2.06, 47.58], [5.88, 4.11, 45.94], [-0.01, 2.07, 45.1], [-2.36, 2.07, 44.27], [-0.01, 2.07, 42.6], [-2.36, 2.07, 41.76], [5.88, 4.11, 40.93], [-2.36, 2.07, 39.26], [5.88, 4.11, 38.42], [-0.01, 2.07, 37.59], [5.88, 4.11, 35.92], [-0.01, 2.06, 35.12], [-2.36, 2.08, 34.24], [-0.04, 2.03, 32.57], [-2.37, 2.06, 31.77], [5.7, 4.11, 30.74]], "relaxed_positions_A": [[-1.19, 6.12, 6.99], [1.21, 4.74, 6.76], [1.13, 7.5, 6.76], [-2.36, 4.08, 9.12], [-0.01, 5.42, 9.03], [-4.72, 2.75, 9.03], [-0.0, 4.08, 11.26], [0.02, 6.8, 11.22], [2.33, 5.44, 11.22], [1.17, 6.12, 13.39], [-3.55, 3.39, 13.39], [-1.16, 4.77, 13.39], [-1.18, 6.12, 15.56], [1.19, 4.77, 15.56], [1.15, 7.47, 15.56], [-2.36, 4.08, 17.73], [-0.02, 5.43, 17.73], [-4.7, 2.73, 17.73], [-0.0, 4.08, 19.89], [0.01, 6.81, 19.89], [2.33, 5.43, 19.89], [1.17, 6.12, 22.06], [-3.55, 3.39, 22.06], [-1.16, 4.77, 22.06], [-1.18, 6.12, 24.22], [1.19, 4.77, 24.23], [1.17, 7.47, 24.23], [-2.35, 4.08, 26.35], [-0.04, 5.42, 26.4], [2.36, 6.77, 26.42], [-0.02, 4.08, 28.54], [0.08, 6.82, 28.58], [2.36, 5.37, 28.75], [1.17, 2.04, 6.99], [-3.5, 4.74, 6.76], [3.49, 3.42, 6.76], [-0.01, 8.16, 9.12], [-4.72, 5.42, 9.03], [4.7, 2.75, 9.03], [-4.72, 4.08, 11.26], [2.38, 2.72, 11.22], [-2.38, 5.44, 11.22], [3.53, 2.04, 13.39], [5.87, 3.39, 13.39], [1.19, 0.69, 13.39], [1.18, 2.04, 15.56], [-3.52, 4.77, 15.56], [3.51, 3.39, 15.56], [0.0, 0.0, 17.73], [2.34, 1.35, 17.73], [4.73, 2.73, 17.73], [-4.71, 4.08, 19.89], [2.37, 2.73, 19.89], [-2.38, 5.43, 19.89], [3.53, 2.04, 22.06], [5.87, 3.39, 22.06], [1.19, 0.69, 22.06], [1.18, 2.04, 24.23], [-3.53, 4.77, 24.23], [3.51, 3.4, 24.23], [-0.0, 0.0, 26.37], [2.35, 1.4, 26.42], [4.75, 2.76, 26.39], [-4.72, 4.08, 28.47], [2.35, 2.79, 28.77], [-2.44, 5.43, 28.52], [3.52, 6.12, 6.99], [5.92, 4.74, 6.76], [-1.22, 3.42, 6.76], [2.35, 4.08, 9.12], [4.7, 5.42, 9.03], [-0.01, 2.75, 9.03], [4.71, 4.08, 11.26], [-2.34, 2.72, 11.22], [-0.02, 1.36, 11.22], [-1.18, 2.04, 13.39], [1.16, 3.39, 13.39], [3.55, 4.77, 13.39], [-3.53, 2.04, 15.56], [-1.16, 0.69, 15.56], [-1.2, 3.39, 15.56], [2.35, 4.08, 17.73], [4.69, 5.43, 17.73], [0.02, 2.73, 17.73], [4.71, 4.08, 19.89], [-2.34, 2.73, 19.89], [-0.02, 1.35, 19.89], [-1.18, 2.04, 22.06], [1.16, 3.39, 22.06], [3.55, 4.77, 22.06], [3.52, 6.12, 24.22], [-1.16, 0.69, 24.22], [-1.19, 3.39, 24.22], [2.35, 4.08, 26.41], [4.7, 5.42, 26.39], [0.0, 2.73, 26.4], [4.72, 4.09, 28.54], [-2.43, 2.75, 28.52], [0.09, 1.33, 28.58], [-2.37, 6.14, 49.33], [-1.19, 4.1, 48.52], [-0.01, 6.14, 47.68], [-1.19, 4.1, 46.04], [-0.01, 6.15, 45.2], [-2.37, 6.15, 44.36], [-0.01, 6.15, 42.69], [-2.37, 6.15, 41.86], [-1.19, 4.11, 41.02], [-2.37, 6.15, 39.35], [-1.19, 4.11, 38.52], [-0.01, 6.15, 37.68], [-1.19, 4.11, 36.01], [-0.02, 6.15, 35.19], [-2.37, 6.14, 34.35], [-0.06, 6.18, 32.7], [-2.37, 6.15, 31.85], [-1.05, 4.1, 30.9], [-5.9, 4.1, 49.33], [2.35, 6.14, 48.52], [-3.54, 4.1, 47.68], [2.34, 6.14, 46.04], [-3.54, 4.1, 45.2], [-5.9, 4.11, 44.36], [-3.54, 4.11, 42.69], [-5.9, 4.11, 41.86], [2.34, 6.15, 41.02], [-5.9, 4.11, 39.35], [2.34, 6.15, 38.52], [-3.54, 4.11, 37.68], [2.34, 6.15, 36.01], [-3.54, 4.11, 35.18], [-5.89, 4.11, 34.33], [-3.49, 4.11, 32.68], [-5.89, 4.1, 31.85], [2.34, 6.11, 31.26], [1.17, 4.1, 49.33], [2.35, 2.06, 48.52], [3.53, 4.1, 47.68], [2.35, 2.06, 46.04], [3.52, 4.1, 45.2], [1.17, 4.11, 44.36], [3.52, 4.11, 42.69], [1.17, 4.11, 41.86], [2.35, 2.06, 41.02], [1.17, 4.11, 39.35], [2.35, 2.06, 38.52], [3.52, 4.11, 37.68], [2.35, 2.06, 36.01], [3.53, 4.11, 35.19], [1.16, 4.11, 34.36], [3.58, 4.1, 32.74], [1.17, 4.11, 31.92], [2.34, 2.1, 31.24], [-2.36, 2.06, 49.33], [5.88, 4.1, 48.52], [-0.01, 2.06, 47.68], [5.88, 4.1, 46.04], [-0.01, 2.06, 45.2], [-2.36, 2.06, 44.36], [-0.01, 2.06, 42.69], [-2.36, 2.06, 41.86], [5.88, 4.11, 41.02], [-2.36, 2.06, 39.35], [5.88, 4.11, 38.52], [-0.01, 2.06, 37.68], [5.88, 4.11, 36.01], [-0.01, 2.06, 35.19], [-2.36, 2.07, 34.35], [-0.06, 2.03, 32.7], [-2.37, 2.06, 31.86], [5.73, 4.1, 30.87]], "largest_force_eV_per_A": 0.022}, "notes_on_the_results": {"warnings": ["Alone, the slab of RuGa₂ has states deep in its gap, as a face that isn't fully reconstructed does. Its bare levels, the dipole and the work may therefore be far from a real surface's, and so may the line-up where the crystals hardly bond.", "The joined cell has next to no gap in r²SCAN, so the offsets depend on how the states there are filled."]}, "run_times": ["structure search with the learned potential PET-MAD and D3 (171 atoms): 131 s on 16 vCPUs (Intel Xeon).", "r²SCAN+rVV10 potentials and edges of a bulk crystal in our DFT code, 2 runs (3 to 6 atoms): 5 to 8 s each on 16 vCPUs (AMD EPYC, Intel Xeon).", "HSE06 band edges of a bulk crystal in our DFT code, 2 runs (3 to 6 atoms): 9 to 21 s each on 16 vCPUs (AMD EPYC, Intel Xeon).", "r²SCAN+rVV10 relaxation of a slab in our DFT code, 3 runs (72 to 171 atoms): 30 to 641 s each on 16 vCPUs (AMD EPYC, Intel Xeon).", "r²SCAN+rVV10 single point of a slab in our DFT code (171 atoms): 269 s on 60 vCPUs (Intel Xeon).", "r²SCAN+rVV10 single point of a slab in our DFT code, 2 runs (72 to 99 atoms): 106 to 163 s each on 16 vCPUs (AMD EPYC)."]}